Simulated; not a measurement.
{"formula": "VFe2Pt6", "space_group": "Fmmm", "property": "plasma frequency and Fermi velocity", "method": {"name": "r²SCAN", "program": "The DFT code and BoltzTraP2 26.3.1", "known_error": "In our tests on 28 metals, its plasma frequencies missed the measured ones by 13% in the median and were mostly too high, most of all in the magnets Fe and FeSn, at 1.7 and 2.6 times the measured."}, "notes": ["BoltzTraP2 interpolated the bands from 1781 irreducible k-points. The sums over the Fermi surface are at 300 K, without spin–orbit coupling. The plasma frequency is Drude's, unscreened. All electrons are taken to have one mean free path λ, which isn't calculated. Correlations that make electrons heavier are left out.", "These are the figures of the magnetic order that is given, and can change much with that order.", "The remaining notes are on the crystal's structure and ground state.", "r²SCAN can give a metal moments that are too large, or that the real one lacks, and can choose the wrong order."], "structure": {"cell": {"a": 3.88, "b": 11.49, "c": 11.658}, "sites": [["V", "4a", 0, 0, 0], ["Fe", "8i", 0, 0, 0.3355], ["Pt", "8h", 0, 0.3431, 0], ["Pt", "16m", 0, 0.1566, 0.1667]], "relaxed_in": "r²SCAN", "starting_structure": "a guess, made by putting other elements into another crystal's structure, and relaxing or resizing it with learned potentials"}, "values": {"plasma_frequency_eV": 5.46, "rms_fermi_velocity_1e5_m_per_s": 5.46, "resistivity_times_mean_free_path_1e-16_ohm_m2": 10.5, "lowest_plasma_frequency_eV": 3.83, "highest_plasma_frequency_eV": 6.18, "resistivity_times_mean_free_path_along_best_axis_1e-16_ohm_m2": 7.97, "resistivity_times_mean_free_path_along_worst_axis_1e-16_ohm_m2": 21.5, "spin_polarisation_of_current_percent": 28}, "ground_state": {"method": "r²SCAN", "program": "dft", "energy_above_hull_meV_per_atom": 0, "magnetic_order": "ferrimagnetic"}, "notes_on_the_results": {"notes": ["The plasma frequency is 6.18 eV along a, 6.04 along c and 3.83 along b, with a root mean square of 5.46.", "The resistivity times λ is 7.97 × 10⁻¹⁶ Ω m² along a, 8.89 along c and 21.5 along b, with a harmonic mean of 10.5.", "The mean plasma frequency is 4.37 eV for the majority spin and 3.27 eV for the minority spin, which add in squares. In these sums the two spins have 0.16 and 0.39 states per eV and atom, with root-mean-square velocities of 8.11 and 3.89 × 10⁵ m/s. With one relaxation time, the current's spin polarisation is 28%, in favour of the majority spin."]}, "run_times": {"this_property": ["r²SCAN single point with band energies, 11 runs (9 atoms, 648 k-points, spin-polarised): from 19 s (bands at 121 k-points) to 41 s (bands at 445 k-points) on 16 vCPUs, summing to 5.5 min.", "BoltzTraP2, band interpolation and Boltzmann transport, 4 runs (9 atoms, 14 bands): from 14 s (121 irreducible k-points) to 35 s (1,781 irreducible k-points) on 4 vCPUs (AMD EPYC), summing to 84 s.", "Together these used 94 vCPU-minutes."]}}